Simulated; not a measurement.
{"formula": "Fr4Be3O5", "space_group": "C2/c", "property": "Bader charges", "method": {"name": "r²SCAN, with Bader's analysis of the density", "program": "our DFT code", "known_error": "In our tests on over 100 crystals, our DFT code's and VASP's mean charges of an element differed by 0.01 e in the median, and by about 0.3 e at most, in perchlorates, where our DFT code's match a calculation with all the electrons."}, "notes": ["A Bader charge is not an oxidation state: in a salt it's usually smaller, and in an alloy it also counts how the atoms share the space.", "Our own script averages the atoms' charges, and gives any maximum of the density on a bond between two like atoms of a non-metal or metalloid to those atoms.", "The values leave out spin–orbit coupling.", "The remaining notes are on the crystal's structure and ground state.", "Nearly all the compounds of Fr from which the hull is built are copies of like elements' compounds, so a missing competing phase is likelier than usual.", "The gap in r²SCAN is typically 20 to 30% too narrow, by our tests."], "structure": {"cell": {"a": 11.794, "b": 7.419, "c": 12.256, "beta": 117.19}, "sites": [["Fr", "8f", 0.1591, 0.1031, 0.0683], ["Fr", "8f", 0.1663, 0.394, 0.5951], ["Be", "4e", 0, 0.0293, 0.25], ["Be", "4e", 0, 0.3205, 0.25], ["Be", "4e", 0, 0.7382, 0.25], ["O", "4e", 0, 0.5298, 0.25], ["O", "8f", 0.0541, 0.1859, 0.362], ["O", "8f", 0.1019, 0.1296, 0.7456]], "relaxed_in": "r²SCAN", "starting_structure": "a guess, made by putting other elements into another crystal's structure, with its cell estimated from like compounds, by learned potentials and a fit to DFT's volumes"}, "values": {"mean_charges_e": {"Fr": 0.83, "Be": 1.74, "O": -1.7}, "mean_basin_volumes_Å3": {"Fr": 35.0, "Be": 1.6, "O": 18.7}}, "ground_state": {"method": "r²SCAN", "program": "our DFT code", "energy_above_hull_meV_per_atom": 18, "magnetic_order": "none"}, "run_times": {"this_property": ["Our DFT code, r²SCAN single point with Bader charges (24 atoms, 96 k-points): 25 s on 16 vCPUs (Intel Xeon)."]}}